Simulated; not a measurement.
{"title": "Ordered monolayers of R–NH₂ (R = octyl) on bare CoSi₂(111), ending in a Si–Co–Si trilayer", "method": "Plane-wave PAW DFT in VASP 6.6.1, at 0 K with no vibrations. rev-vdW-DF2 relaxed the structures, and r²SCAN+rVV10, optB88-vdW and BEEF-vdW are single points on those. The three vdW-DFs use VASP's recommended PAW datasets at 500 eV, and r²SCAN+rVV10 harder ones at 600 eV. The single points have real-space projectors, a dipole correction and on a metal a finer mesh of k-points than the relaxations. Smearing is Gaussian, of 0.15 eV on a metal and otherwise 0.03, and energies are extrapolated to none. At each density, rigid molecules with extended chains were packed from random starts, the learned potential PET-MAD-S with D3 relaxed and varied the best of those, and DFT relaxed the lowest few. The free molecule is the lowest of up to four conformers, with its chain extended.", "known_errors": "This kind of calculation missed our marks against measured monolayers, each of which was compared at its measured density, or else at the one with the lowest energy per molecule. For 33 layers the change of work function was off by 0.5 to 0.6 eV (69 to 87%, by the functional), mostly too negative, which is about as poor as guessing one value. Only 8 of those were measured from a clean face, and there rev-vdW-DF2 was off by 0.4 eV (56%). The tilts of 22 were off by 23° (109%), mostly too large. The thicknesses of 13 were off by 18%, and the densities of 18 by 19%, both mostly too small. The energies are unchecked. A second, harder search of 55 random layers found a packing over 0.1 eV lower for 3 of them, by up to 0.3 eV (16%). It moved their changes of work function, which depend strongly on the packing, by about 0.14 eV (12%) on average, and by up to 1.6 eV. Finer k-points moved 16 layers' energies by at most 0.02 eV (0.3% on average). The layer is a perfect crystal with at most three molecules in its cell, on a flat face. So small a cell can space the heads unevenly, which overstates a layer's crowding. A real layer has disordered chains, domains and pinholes, and may rebuild the face, as thiolates do on Cu, Ag and Au by binding adatoms. The search started from the stated form of the head, with acidic protons free to move, so another form may be lower. No barrier to forming the layer, or to its falling apart, was calculated. The energies leave out the entropy that a gas loses on binding, and any solvent, so they don't by themselves say which density forms. ", "face": {"name": "bare CoSi₂(111), ending in a Si–Co–Si trilayer", "made": "The slab was cut from the bulk crystal, with 3 Si–Co–Si trilayers. The lowest is held at the bulk's places. It keeps the lattice constants of r²SCAN+rVV10, and was relaxed again in each layer's own cell."}, "molecule": {"formula": "C₈H₁₉N", "smiles": "NCCCCCCCC", "R": "octyl"}, "equation": "R–NH₂ → RNH₂*", "notation": "* marks what is on the face, and a negative energy is downhill from the clean face and the gas. A tilt is from the face's normal, and the thickness runs from the clean face's highest atom to each molecule's highest, both other than H, and is averaged over the cell's molecules. The change of work function is that of the vacuum level over the face, against that under the slab.", "layers": [{"molecules_per_nm²": 5.47, "area_per_molecule_Å²": 18.3, "molecules_in_the_cell": 2, "k_points": "7×7", "energy_per_area_in_rev-vdW-DF2_eV_per_nm²": -4.9, "work_function_of_the_clean_slab_eV": {"rev-vdW-DF2": 5.31, "r²SCAN+rVV10": 5.34, "optB88-vdW": 5.31, "BEEF-vdW": 5.36}, "thickness_Å": 10.7, "gauche_bonds_within_the_cell's_tails": 0, "each_molecule's_bonds_to_the_face_Å": ["N–Si 1.97", "none"], "packings_relaxed_with_the_potential": 80, "DFT's_other_packings_above_it_eV_per_molecule": [0.08, 0.35], "notes_on_the_results": {"doubts": ["Not every molecule has a bond to the face, going by distances."]}}, {"molecules_per_nm²": 4.1, "area_per_molecule_Å²": 24.4, "molecules_in_the_cell": 2, "k_points": "6×6", "energy_per_area_in_rev-vdW-DF2_eV_per_nm²": -5.5, "work_function_of_the_clean_slab_eV": {"rev-vdW-DF2": 5.32, "r²SCAN+rVV10": 5.34, "optB88-vdW": 5.32, "BEEF-vdW": 5.37}, "thickness_Å": 9.9, "gauche_bonds_within_the_cell's_tails": 0, "each_molecule's_bonds_to_the_face_Å": ["none", "N–Si 1.95"], "packings_relaxed_with_the_potential": 80, "DFT's_other_packings_above_it_eV_per_molecule": [0.07], "notes_on_the_results": {"doubts": ["Not every molecule has a bond to the face, going by distances."]}}, {"molecules_per_nm²": 3.28, "area_per_molecule_Å²": 30.5, "molecules_in_the_cell": 2, "k_points": "5×7", "energy_per_area_in_rev-vdW-DF2_eV_per_nm²": -4.7, "work_function_of_the_clean_slab_eV": {"rev-vdW-DF2": 5.32, "r²SCAN+rVV10": 5.34, "optB88-vdW": 5.32, "BEEF-vdW": 5.37}, "thickness_Å": 8.0, "gauche_bonds_within_the_cell's_tails": 0, "each_molecule's_bonds_to_the_face_Å": ["N–Si 2.04", "N–Si 2.00"], "packings_relaxed_with_the_potential": 80, "DFT's_other_packings_above_it_eV_per_molecule": [0.02, 0.08]}], "between_the_densities": {"molecules_per_nm²_with_the_lowest_energy_per_molecule": {"rev-vdW-DF2": 3.28, "r²SCAN+rVV10": 3.28, "optB88-vdW": 3.28, "BEEF-vdW": 3.28}, "one_density_is_within_0.05_eV_of_the_lowest_in_every_method": true, "energy_of_each_added_molecule_eV": {"from 3.28 to 4.10 per nm²": {"rev-vdW-DF2": -1.0, "r²SCAN+rVV10": -0.9, "optB88-vdW": -1.4, "BEEF-vdW": -0.9}}, "note": "An added molecule's energy is a small difference between two layers, which magnifies their errors several times."}, "structure_of_one_layer": {"molecules_per_nm²": 3.28, "cell_Å": [[-9.382, 3.25, 0.0], [0.0, -6.5, 0.0], [0.0, 0.0, 42.0]], "atoms_Å": ["Si -1.88 -3.25 1.00 held", "Co 0.00 -4.33 1.77 held", "Si -3.75 -2.17 2.53 held", "Si -5.63 -1.09 4.06", "Co -7.49 -2.18 4.89", "Si -7.50 0.00 5.65", "Si -3.76 -2.17 7.20", "Co -5.62 -3.24 8.07", "Si -5.63 -1.07 8.71", "Si -3.75 0.00 1.00 held", "Co -1.88 -1.08 1.77 held", "Si -5.63 1.08 2.53 held", "Si -7.50 2.15 4.05", "Co -9.38 1.08 4.87", "Si -9.38 3.25 5.69", "Si -5.62 1.10 7.22", "Co -7.50 -0.02 7.95", "Si -7.51 2.13 8.74", "Si -7.51 0.00 1.00 held", "Co -5.63 -1.08 1.77 held", "Si 0.00 -2.17 2.53 held", "Si -1.88 -1.10 4.05", "Co -3.77 -2.17 4.88", "Si -3.75 -0.00 5.67", "Si -9.37 1.09 7.19", "Co -1.88 -3.25 7.92", "Si -1.87 -1.09 8.67", "Si 0.00 0.00 1.00 held", "Co -7.51 2.17 1.77 held", "Si -1.88 -5.42 2.53 held", "Si -3.74 -4.34 4.05", "Co -5.62 1.09 4.89", "Si -5.63 -3.25 5.73", "Si -1.86 -5.43 7.20", "Co -3.74 -0.00 7.96", "Si -3.73 -4.33 8.71", "Si -5.63 -3.25 1.00 held", "Co -3.75 -4.33 1.77 held", "Si -7.51 -2.17 2.53 held", "Si -9.37 -1.10 4.06", "Co -1.86 -5.43 4.88", "Si -1.87 -3.25 5.64", "Si -7.49 -2.20 7.21", "Co -9.36 3.25 8.01", "Si -9.39 -1.07 8.62", "N -5.41 -0.55 10.67", "C -4.49 -1.39 11.48", "C -5.23 -2.56 12.12", "C -4.29 -3.48 12.89", "C -5.03 -4.58 13.65", "C -4.11 -5.45 14.52", "C -4.86 -6.57 15.24", "C -3.96 -7.47 16.09", "C -4.73 -8.59 16.78", "H -6.34 -0.45 11.11", "H -5.03 0.40 10.53", "H -4.00 -0.77 12.25", "H -3.70 -1.76 10.80", "H -6.02 -2.17 12.81", "H -5.75 -3.13 11.32", "H -3.69 -2.88 13.61", "H -3.57 -3.92 12.18", "H -5.82 -4.14 14.28", "H -5.56 -5.22 12.92", "H -3.31 -5.89 13.89", "H -3.60 -4.81 15.26", "H -5.40 -7.19 14.50", "H -5.65 -6.13 15.89", "H -3.43 -6.86 16.84", "H -3.17 -7.90 15.44", "H -5.25 -9.23 16.05", "H -5.49 -8.19 17.47", "H -4.06 -9.24 17.37", "N -0.31 -4.02 10.57", "C 0.49 -4.88 11.50", "C -0.37 -6.01 12.07", "C 0.47 -6.97 12.90", "C -0.35 -8.06 13.58", "C 0.49 -8.94 14.52", "C -0.29 -10.06 15.19", "C 0.58 -10.96 16.06", "C -0.21 -12.10 16.72", "H -1.33 -4.12 10.71", "H -0.10 -3.01 10.68", "H 0.91 -4.26 12.31", "H 1.32 -5.31 10.91", "H -1.18 -5.58 12.68", "H -0.83 -6.55 11.22", "H 1.03 -6.40 13.68", "H 1.24 -7.43 12.25", "H -1.17 -7.60 14.16", "H -0.84 -8.69 12.82", "H 1.35 -9.36 13.95", "H 0.95 -8.30 15.29", "H -0.79 -10.68 14.41", "H -1.11 -9.63 15.80", "H 1.07 -10.35 16.85", "H 1.40 -11.38 15.45", "H -0.69 -12.73 15.96", "H -1.00 -11.71 17.37", "H 0.44 -12.75 17.33"]}, "run_times": ["rev-vdW-DF2 relaxation of a molecule in VASP, with the learned potential PET-MAD-S choosing the steps, 2 runs (28 atoms): 209 to 240 s each on 32 vCPUs (AMD EPYC, Intel Xeon).", "single points of a molecule in VASP, in rev-vdW-DF2, optB88-vdW, BEEF-vdW (28 atoms): 288 s on 32 vCPUs (AMD EPYC).", "single points of a molecule in VASP, in r²SCAN+rVV10 (28 atoms): 267 s on 32 vCPUs (AMD EPYC).", "search over packings with the learned potential PET-MAD-S and D3, 3 runs (83 to 101 atoms): 397 to 561 s each on 32 vCPUs (Intel Xeon).", "rev-vdW-DF2 relaxation in VASP, with the learned potential PET-MAD-S choosing the steps, 9 runs (83 to 101 atoms): 2,224 to 3,976 s each on 32 vCPUs (AMD EPYC, Intel Xeon).", "rev-vdW-DF2 relaxation in VASP, with the learned potential PET-MAD-S choosing the steps, 7 runs (27 to 45 atoms): 1,121 to 2,552 s each on 16 vCPUs (AMD EPYC, Intel Xeon).", "single points in VASP, in rev-vdW-DF2, optB88-vdW, BEEF-vdW, 3 runs (83 to 101 atoms): 2,775 to 4,364 s each on 32 vCPUs (AMD EPYC, Intel Xeon).", "single points in VASP, in r²SCAN+rVV10, 6 runs (27 to 101 atoms): 3,649 to 14,061 s each on 32 vCPUs (AMD EPYC).", "single points in VASP, in rev-vdW-DF2, with spin, 3 runs (83 to 101 atoms): 1,071 to 1,666 s each on 32 vCPUs (AMD EPYC).", "single points in VASP, in rev-vdW-DF2, optB88-vdW, BEEF-vdW, 3 runs (27 to 45 atoms): 4,316 to 5,196 s each on 16 vCPUs (AMD EPYC)."]}